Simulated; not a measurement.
{"formula": "CaCu6Al5", "space_group": "Fddd", "property": "Bader charges", "method": {"name": "r²SCAN, with Bader's analysis of the density", "program": "our DFT code", "known_error": "In our tests on over 100 crystals, our DFT code's and VASP's mean charges of an element differed by 0.01 e in the median, and by about 0.3 e at most, in perchlorates, where our DFT code's match a calculation with all the electrons."}, "notes": ["Sites are numbered by element in the order of the structure's list, and are given only where an element's atoms differ by 0.05 e or more.", "A Bader charge is not an oxidation state: in a salt it's usually smaller, and in an alloy it also counts how the atoms share the space.", "Our own script averages the atoms' charges, and gives any maximum of the density on a bond between two like atoms of a non-metal or metalloid to those atoms.", "Electrons between the atoms, as in an electride, count as an atom's unless the density has a maximum there."], "values": {"mean_charges_e": {"Ca": 1.34, "Cu": -1.23, "Al": 1.2}, "charges_of_unlike_sites_e": {"Cu1": -1.37, "Cu2": -1.16, "Al1": 1.03, "Al2": 1.25}, "mean_basin_volumes_Å3": {"Ca": 13.3, "Cu": 18.0, "Al": 10.3}}, "structure": {"origin_choice": 2, "cell": {"a": 6.534, "b": 14.135, "c": 14.985}, "sites": [["Ca", "8a", 0.125, 0.125, 0.125], ["Cu", "16d", 0.5, 0.5, 0.5], ["Cu", "32h", 0.0632, 0.0383, 0.3387], ["Al", "8b", 0.125, 0.125, 0.625], ["Al", "32h", 0.0754, 0.33, 0.0387]], "relaxed_in": "r²SCAN", "starting_structure": "a guess, made by putting other elements into another crystal's structure, and relaxing or resizing it with learned potentials"}, "ground_state": {"method": "r²SCAN", "program": "our DFT code", "energy_above_hull_meV_per_atom": 0, "magnetic_order": "none"}, "run_times": {"this_property": ["Our DFT code, r²SCAN single point with Bader charges (24 atoms, 256 k-points): 38 s on 16 vCPUs (AMD EPYC)."]}}